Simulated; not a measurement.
{"formula": "LaRh2GeBi", "space_group": "P4/nmm", "property": "plasma frequency and Fermi velocity", "method": {"name": "r²SCAN", "program": "The DFT code and BoltzTraP2 26.3.1", "known_error": "In our tests on 28 metals, its plasma frequencies missed the measured ones by 13% in the median and were mostly too high, most of all in the magnets Fe and FeSn, at 1.7 and 2.6 times the measured."}, "notes": ["BoltzTraP2 interpolated the bands from 105 irreducible k-points. The sums over the Fermi surface are at 300 K, without spin–orbit coupling. The plasma frequency is Drude's, unscreened. All electrons are taken to have one mean free path λ, which isn't calculated. Correlations that make electrons heavier are left out."], "structure": {"origin_choice": 2, "cell": {"a": 4.436, "c": 10.686}, "sites": [["La", "2c", 0.25, 0.25, 0.2772], ["Rh", "2a", 0.75, 0.25, 0], ["Rh", "2c", 0.25, 0.25, 0.606], ["Ge", "2b", 0.75, 0.25, 0.5], ["Bi", "2c", 0.25, 0.25, 0.857]], "relaxed_in": "r²SCAN", "starting_structure": "a guess, made by putting other elements into a structure that a learned potential had relaxed, and scaling its cell"}, "values": {"plasma_frequency_eV": 3.48, "rms_fermi_velocity_1e5_m_per_s": 4.36, "resistivity_times_mean_free_path_1e-16_ohm_m2": 18.7, "lowest_plasma_frequency_eV": 1.55, "highest_plasma_frequency_eV": 4.12, "resistivity_times_mean_free_path_along_best_axis_1e-16_ohm_m2": 13.4, "resistivity_times_mean_free_path_along_worst_axis_1e-16_ohm_m2": 90.1}, "ground_state": {"method": "r²SCAN", "program": "dft", "energy_above_hull_meV_per_atom": 92, "magnetic_order": "none"}, "notes_on_the_results": {"notes": ["The plasma frequency is 4.12 eV in the ab plane and 1.55 along c, with a root mean square of 3.48. On their own k-mesh, these sums have 0.51 states per eV and atom at the Fermi level.", "The resistivity times λ is 13.4 × 10⁻¹⁶ Ω m² in the ab plane and 90.1 along c, with a harmonic mean of 18.7."]}, "run_times": {"this_property": ["r²SCAN single point with band energies (10 atoms, 256 k-points, bands at 50 k-points): 22 s on 4 vCPUs (AMD EPYC).", "r²SCAN single point with band energies, 2 runs (10 atoms, 256 k-points): 11 s (bands at 105 k-points) and 19 s (bands at 320 k-points) on 16 vCPUs (AMD EPYC).", "BoltzTraP2, band interpolation and Boltzmann transport, 2 runs (10 atoms, 8 bands): 4 s (50 irreducible k-points) and 4 s (105 irreducible k-points) on 4 vCPUs (AMD EPYC).", "Together these used 10 vCPU-minutes."]}}